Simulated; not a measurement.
{"property": "segregation of a dopant, solute or vacancy to a planar fault", "host": "Au", "host_structure": "fcc", "fault": "top of the slip by 1/6[1 1 -2] on (1 1 1)", "guest": "Pb on a site of Au", "series": ["Guests on sites of Au at the top of the slip by 1/6[1 1 -2] on (1 1 1) in fcc Au"], "definition": "A segregation energy is that of the cell with the guest at a site, less that with it at the reference, 10.8 Å from the fault's middle. A negative one means that the fault binds the guest. The crystal has slipped by 0.55 of the vector, where its energy is highest, so a negative one lowers the barrier to slip.", "method": "r²SCAN, with plane waves and PAW, in a fixed periodic cell of 108 sites, in which the faults lie 22 Å apart and the guest 10.1 Å from its images. The learned potential PET-MAD, which knows no charge, relaxed 15 starts, with the guest or its neighbours pushed off each site. r²SCAN relaxed every atom, from each ideal site, keeping each start's symmetry, with each atomic plane's centre held sideways. The plane waves faded out smoothly about a cutoff of 420 eV, with Gaussian smearing of 0.2 eV, and energies are taken to zero width. It was relaxed on 4×4×1 k-points, and its energy is on 6×6×2. The DFT code's search for lower electronic states ran on each final structure, on the coarser mesh, and included magnetic ones. PBEsol and RPBE repeated the main sites as single points on r²SCAN's structures, at 330 and 330 eV. The structures were scaled by 0.990 for PBEsol and 1.018 for RPBE, which brings the pure host to that functional's own volume. There is no spin–orbit coupling, and no vibration or temperature. Neighbours are listed out to 3.56 Å, or to 1.22 times the nearest one's distance if that is more.", "known_errors": "These segregation energies haven't been checked against measurements. Wider or longer cells, or denser k-meshes, moved the energies of ten substitutional solutes in nonmagnetic elemental metals by 0.005 eV (5%) on average, and at most by 0.02. Larger cells weren't tried in compounds. A search with three times the starts and no symmetry changed one of 13 cases drawn at random, none of them an interstitial, by over 0.01 eV. That was Ni in TiN, by 0.06, which can leave its site in several directions. A metal's expansion is an estimate, corrected by the finer mesh's stress and a guessed stiffness, and can differ by 0.05 Å from its relaxed structure's.", "segregation_energy_on_the_site_nearest_the_fault's_middle_eV": {"r2SCAN": -0.139, "PBEsol": -0.159, "RPBE": -0.124}, "agreement": "The methods agree on the sign. They span 0.035, or 25% of their mean size.", "sites": [{"height_ang": -1.23, "segregation_energy_eV": {"r2SCAN": -0.139, "PBEsol": -0.159, "RPBE": -0.124}, "r2SCAN": {"without_the_guest": {"neighbours_ang": "2 Au at 2.857, 6 Au at 2.916, 3 Au at 2.924, 1 Au at 3.462", "bader_charge_e": 0.0}, "neighbours_ang": "2 Au at 2.940, 2 Au at 2.965, 2 Au at 2.994, 2 Au at 3.002, 1 Au at 3.029, 2 Au at 3.044, 1 Au at 3.429, 1 Au at 3.547", "move_off_the_site_ang": 0.06, "bader_charge_e": 0.73, "segregation_on_the_coarser_mesh_eV": -0.147}}, {"height_ang": -3.62, "segregation_energy_eV": {"r2SCAN": -0.032, "PBEsol": -0.047, "RPBE": -0.028}, "r2SCAN": {"without_the_guest": {"neighbours_ang": "9 Au at 2.916, 3 Au at 2.924", "bader_charge_e": 0.0}, "neighbours_ang": "4 Au at 2.977, 2 Au at 2.980, 3 Au at 3.010, 3 Au at 3.020", "move_off_the_site_ang": 0.02, "bader_charge_e": 0.73, "segregation_on_the_coarser_mesh_eV": -0.039}}, {"height_ang": -6.0, "segregation_energy_eV": {"r2SCAN": -0.001}, "r2SCAN": {"without_the_guest": {"neighbours_ang": "12 Au at 2.916", "bader_charge_e": 0.0}, "neighbours_ang": "6 Au at 2.977, 5 Au at 3.009, 1 Au at 3.013", "move_off_the_site_ang": 0.0, "bader_charge_e": 0.73, "segregation_on_the_coarser_mesh_eV": -0.002}}, {"height_ang": -8.38, "segregation_energy_eV": {"r2SCAN": 0.004}, "r2SCAN": {"without_the_guest": {"neighbours_ang": "12 Au at 2.916", "bader_charge_e": 0.0}, "neighbours_ang": "6 Au at 2.977, 6 Au at 3.009", "move_off_the_site_ang": 0.0, "bader_charge_e": 0.73, "segregation_on_the_coarser_mesh_eV": 0.011}}, {"height_ang": -10.76, "role": "the reference", "stands_at_eV": 0.0, "r2SCAN": {"without_the_guest": {"neighbours_ang": "12 Au at 2.917", "bader_charge_e": 0.0}, "neighbours_ang": "6 Au at 2.977, 6 Au at 3.009", "move_off_the_site_ang": 0.0, "bader_charge_e": 0.73}}], "change_in_the_fault's_energy_for_each_percent_of_those_sites_mJ_per_m2": {"about": "It's an estimate for dilute guests spread at random, with no segregation. One part sums the energies on the 6 atomic planes of Au nearest the fault, and is uncertain by about 0.7, from the reference alone. The other is from the fault's own stress, as each per cent changes the lattice by +0.188%, taken as alike along all axes.", "r2SCAN": -2.8, "its_parts": {"from_the_sites": -7.5, "from_the_lattice": 4.6}}, "relaxation_volume_at_the_reference_from_the_cell's_pressure_r2SCAN_ang3": 10.0, "clean_fault_r2SCAN": {"energy_mJ_per_m2": 76.1, "expansion_along_the_normal_ang": 0.09, "volume_for_each_site_ang3": 17.62}, "perfect_crystal_r2SCAN": {"space_group": "Fm-3m (225)", "unstrained_cell_to_which_the_indices_refer": {"a_ang": 4.124, "b_ang": 4.124, "c_ang": 4.124, "alpha": 90.0, "beta": 90.0, "gamma": 90.0}, "bulk_modulus_at_fixed_shape_and_sites_GPa": 154}, "structures_r2SCAN": {"about": "The atoms are those nearest the guest, in Å from it, with z along the fault's normal.", "cell_ang": [[8.749, -5.051, 0.0], [0.0, 10.103, 0.0], [0.802, 0.463, 21.524]], "at_a_height_of_-1.23_ang": ["Pb 0.000 0.000 0.000", "Au 0.840 -1.263 2.518", "Au -0.674 1.359 2.518", "Au 1.508 -2.553 -0.035", "Au -1.457 2.582 -0.035", "Au -1.516 -2.580 -0.064", "Au -2.993 -0.023 -0.064", "Au 1.499 2.599 -0.074", "Au 3.001 -0.002 -0.074", "Au -1.481 -0.855 -2.500", "Au 1.496 -0.853 -2.509", "Au 0.009 1.722 -2.509", "Au -2.104 -1.215 2.420", "Au 2.260 1.305 2.402", "Au 0.009 -3.331 -2.441", "Au -2.881 1.673 -2.441", "Au 2.900 1.674 -2.460", "Au -0.645 -3.733 2.410", "Au -3.556 1.308 2.410", "Au 3.721 -1.220 2.406", "Au 0.804 3.833 2.406", "Au -0.657 -0.379 4.829", "Au 0.012 -5.025 -0.055", "Au -4.346 2.523 -0.055", "Au 2.280 -3.766 2.426", "Au -2.121 3.858 2.426", "Au 4.364 2.519 -0.067", "Au 2.943 -3.365 -2.460", "Au -1.442 4.231 -2.460", "Au -4.391 -0.853 -2.473"], "at_the_reference": ["Pb 0.000 0.000 0.000", "Au 1.489 2.578 0.001", "Au 2.977 0.001 0.001", "Au -1.489 -2.578 -0.001", "Au 1.489 -2.578 0.000", "Au -2.977 -0.001 -0.001", "Au -1.489 2.578 0.000", "Au 0.000 -1.726 2.464", "Au 1.495 -0.863 -2.464", "Au -1.495 0.863 2.464", "Au 0.000 1.726 -2.464", "Au 1.496 0.863 2.465", "Au -1.496 -0.863 -2.465", "Au 0.000 -3.344 -2.388", "Au 2.896 -1.672 2.388", "Au -2.896 1.672 -2.388", "Au 0.000 3.344 2.388", "Au 2.896 1.672 -2.389", "Au -2.896 -1.672 2.389", "Au -4.375 -2.526 0.000", "Au 0.000 -5.051 0.000", "Au -4.375 2.526 0.000", "Au 2.937 3.375 2.403", "Au -4.391 -0.856 -2.403", "Au 4.391 0.856 2.403", "Au -2.937 -3.375 -2.403", "Au 1.453 -4.231 2.402", "Au 2.937 -3.374 -2.402", "Au -2.937 3.374 2.402", "Au -1.453 4.231 -2.402"]}, "run_times": ["r²SCAN relaxation of the perfect crystal, in the DFT code (1 atoms): 12 s on 8 vCPUs (AMD EPYC).", "r²SCAN single points of the perfect crystal, in the DFT code (9 atoms): 137 s on 8 vCPUs (AMD EPYC).", "r²SCAN relaxations and single points along a slip, in the DFT code, 2 runs (9 atoms): 99 to 1,285 s each on 16 vCPUs (AMD EPYC).", "a search of a guest's sites and forms on the learned potential PET-MAD (108 atoms): 28 s on 16 vCPUs (Intel Xeon).", "r²SCAN runs of the wide cell without a guest, in the DFT code, 2 runs (108 atoms): 159 to 742 s each on 16 vCPUs (AMD EPYC, AMD EPYC 9755).", "r²SCAN relaxation and single point of a guest at one site, in the DFT code, 5 runs (108 atoms): 1,289 to 3,249 s each on 16 vCPUs (AMD EPYC, AMD EPYC 9755, Intel Xeon 6975P-C).", "PBEsol search for the perfect crystal's volume, in the DFT code (1 atoms): 5 s on 8 vCPUs (AMD EPYC).", "PBEsol single points on r²SCAN's structures, in the DFT code, 3 runs (108 atoms): 496 to 846 s each on 16 vCPUs (AMD EPYC 9755, Intel Xeon 6975P-C).", "RPBE search for the perfect crystal's volume, in the DFT code (1 atoms): 5 s on 8 vCPUs (AMD EPYC).", "RPBE single points on r²SCAN's structures, in the DFT code, 3 runs (108 atoms): 531 to 742 s each on 16 vCPUs (AMD EPYC 9755, Intel Xeon, Intel Xeon 6975P-C)."]}